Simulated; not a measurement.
{"formula": "Ra2Ca2Sb2O", "space_group": "I4/mmm", "property": "orbital make-up of the electronic states", "method": {"name": "r²SCAN+rVV10, with Löwdin's projections of the states", "program": "our DFT code", "known_error": "In our tests on 61 crystals, our DFT code and VASP agreed within 0.05 eV on a centre and 1 point on a share nine times in ten, but another choice of orbitals often changes a share by 10 to 60% of itself, and typically moves a centre by 0.1 eV, or by 0.3 for an early metal's d and 0.7 for a metal's p."}, "notes": ["Our DFT code projects the states on free atoms' orbitals, made orthogonal by Löwdin's method, and our own script averages over energy, so counts and shares are approximate.", "A shell's centre is the mean energy of the middle 80% of its filled states, over all its element's atoms, and its marks are the means around their 10% and 90% points. Its count includes its share of the bonds, so a formally empty shell has one too.", "What a shell has below the lowest energy that is counted, as in the 2s bands of N, O and F, is left out, so its count can be short.", "Energies are from the valence-band top, and states are counted down to −12 eV, or −17 for Sb 5s. A shell may have gaps between its marks, so its centre is a mean and needn't be a level. Weight in a distant band can pull a mark far out, and the centre too.", "The shares of the highest filled and the lowest empty state are means over any states that are degenerate with them. Those within 0.3 eV can differ, since a flatter band nearby can outweigh that state.", "The rest of the states lies in shells that aren't named, such as most elements' outer s, or in no orbital, as between the atoms. Most metals' empty p shells aren't projected on, so their neighbours' counts and shares take in part of that weight.", "The empty d shells of Ra and Ca are projected on for the shares, and not for the counts.", "The d shells of Ra and Ca are wide enough to take in part of the neighbours' states, so their weight in the filled states can be too high.", "These states are calculated without spin–orbit coupling, which would split Sb 5p.", "The remaining notes are on the crystal's structure and ground state.", "Nearly all the compounds of Ra from which the hull is built are copies of like elements' compounds, so a missing competing phase is likelier than usual.", "Without spin–orbit coupling, a narrow gap in r²SCAN+rVV10 of a compound of Sb, Te, Hg or Tl can be too wide as well as too narrow.", "With spin–orbit coupling a gap in r²SCAN+rVV10 is usually too narrow, so it needn't be nearer the real one than the gap without."], "structure": {"cell": {"a": 4.946, "c": 18.036}, "sites": [["Ra", "4e", 0, 0, 0.1659], ["Ca", "4c", 0, 0.5, 0], ["Sb", "4e", 0, 0, 0.3773], ["O", "2a", 0, 0, 0]], "relaxed_in": "r²SCAN+rVV10", "starting_structure": "a guess, made by putting other elements into another crystal's structure, with its cell estimated from like compounds, by learned potentials and a fit to DFT's volumes"}, "values": {"filled_shells": {"Sb 5s": {"electrons_per_atom": 1.8, "centre_eV": -8.0, "lower_mark_eV": -8.8, "upper_mark_eV": -7.6}, "Sb 5p": {"electrons_per_atom": 5.0, "centre_eV": -1.18, "lower_mark_eV": -2.2, "upper_mark_eV": -0.6}, "O 2p": {"electrons_per_atom": 5.4, "centre_eV": -3.01, "lower_mark_eV": -3.5, "upper_mark_eV": -2.2}}, "shares_within_0.3_eV_of_the_valence_band_top_percent": {"Sb 5p": 81, "Ra 6d": 8, "O 2p": 4, "Ca 3d": 2, "the rest": 5}, "shares_within_0.3_eV_of_the_conduction_band_bottom_percent": {"Ra 6d": 79, "Ca 3d": 10, "Sb 5p": 6, "the rest": 5}, "shares_of_the_highest_filled_state_percent": {"Sb 5p": 91, "O 2p": 4, "Ra 6d": 1, "the rest": 5}, "shares_of_the_lowest_empty_state_percent": {"Ra 6d": 83, "Ca 3d": 12, "the rest": 5}}, "ground_state": {"method": "r²SCAN+rVV10", "program": "our DFT code", "energy_above_hull_meV_per_atom": 0, "magnetic_order": "none"}, "run_times": {"this_property": ["Our DFT code, r²SCAN+rVV10 single point with density of states, 2 runs (7 atoms, 6×6×6 k-mesh, 12×12×12 k-mesh for the density of states): 34 to 35 s each on 16 vCPUs (Intel Xeon).", "Of these, the runs added for the analysis of the shells (methods run: r²SCAN+rVV10) used 9.3 vCPU-minutes.", "Of these, the runs added for the analysis of the band edges (methods run: r²SCAN+rVV10) used 9.1 vCPU-minutes.", "A calculation may also rest on runs that weren't added for it."]}}